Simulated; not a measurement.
{"reaction": "Zr(C2H5)Cl3 + Zn(C2H5)2 → Zr(C2H5)2Cl2 + Zn(C2H5)Cl", "what": "Exchange of ligands in the gas: Cl on Zr changes places with C2H5 on the Zn of Zn(C2H5)2.", "about": "One reaction of two uncharged molecules in the gas. The first is a precursor for atomic layer or chemical vapour deposition, a fragment of one or the product of its earlier exchanges, and the other a co-reactant, etchant, by-product or radical that it may meet. Such reactions run where doses overlap, and are only analogues of those on a surface. The reaction was listed by rule, so the same pair may react faster in another way, and its molecules may never have been made. Each is taken as a monomer, though some, such as BH3 and many of Al's, dimerise. Formulas show which atoms are joined, and no multiple bonds.", "method": {"program": "PySCF 2.15.1, in Gaussian basis sets with density fitting. Elements beyond Kr have scalar-relativistic core potentials, and lighter ones no relativity.", "search": "The learned potential OrbMol-v2 searched each molecule's shapes, conformers and spins. It sought the path from random guesses with the bonds half made, and by drawing the free molecules together, and followed each saddle down on both sides. Isomers of one complex are taken to interconvert freely.", "structures": "The lowest few forms of each molecule and the lowest path's saddles were relaxed in ωB97X-D3(BJ), in def2-TZVP with def2-SVP on C and H. So were that path's intermediates, and the reactants' complex and the deepest one where the potential binds them by over 34 kJ/mol, in one whole spin. That functional also gave the harmonic vibrations (by finite differences), the dipoles, the Mayer bond orders and the Hirshfeld charges, whose free atoms are spherical, spin-restricted Hartree–Fock ones.", "energies": "Single points on those structures in def2-TZVPD, with no counterpoise correction. ωB97M-V is the main method, and each molecule has the spin that is lowest in it. Open shells are unrestricted, and so is a singlet saddle, pair's complex or molecule with a partly filled d shell, where ωB97X-D3(BJ) finds that lower. Those states were tested for stability only in that functional, from which the others start. The d⁰ molecules of Cr, Ru and Os were tested too, unless a doubt says otherwise, but are taken as open shells only where all four functionals prefer that by 8 kJ/mol or more, since exact exchange favours it. Other singlet molecules are restricted and untested. r²SCAN has no exact exchange, and usually puts barriers too low. Spin–orbit coupling is left out, but for the levels of free O, OH and halogen atoms, which are from separate first-order PBE0 runs in our DFT code.", "CCSD(T)": "On restricted Hartree–Fock orbitals with a frozen core, in def2-TZVPP, plus MP2's change on going to def2-QZVPP. It isn't extrapolated to a complete basis. Transition metals' outer s and p shells, and the d shells of Ga to Br and In to I, are correlated in these valence bases with no counterpoise correction, which overbinds their saddles and complexes (by up to 26 kJ/mol, or 39%, in a few tests in MP2).", "thermal_terms": "Ideal gases at 1 bar, of rigid rotors with unscaled harmonic vibrations, each in one conformer. The entropy of modes under about 100 cm⁻¹ is damped by Grimme's formula. All the methods share these terms."}, "known_errors": ["Against measurements on small molecules, ωB97M-V missed three of our five marks. Its reaction enthalpies are off by 7 kJ/mol on average (8%) in 27 cases with no transition metal, which passed, and by 20 (24%) in 14 with one, which missed. Its 16 rates of abstraction are off threefold on average, which passed. Its 12 other rates are off twentyfold, and their changes between like cases by 106%, which missed. The worst are its only two of transition metals: Ti(NMe2)4 with NH3 is ten million times too slow, for no known reason, and Fe(CO)4 with H2, which changes spin, 20,000 times too fast. Its 20 activation energies are off by 7 kJ/mol (42%), which missed. In that order CCSD(T), which lacks that Ti case, is off by 6%, 16%, elevenfold, eightfold and 21%. Four more cases have no calculated rate. Nearly all the rates are of silanes and germanes, and none is of Mo, W, Ru, Rh or Ir, nor of an exchange between centres, a silylation, an addition to an oxo or a transfer of O.", "In 47 random cases with a rate, most of them small, a separate search from other random starts gave one over ten times higher in 1 (2%), by 300,000 times, and over ten times lower in 2.", "DFT refines only the potential's lowest saddle for a stage, unless that fails. "], "molecules": {"Zr(C2H5)Cl3": {"spin": "singlet", "reacting_bonds": ["Zr–Cl 2.33 Å, order 1.08"], "charges_e": ["Zr +0.61"], "dipole_D": 2.81, "symmetry_number": 1}, "Zn(C2H5)2": {"spin": "singlet", "reacting_bonds": ["Zn–C 1.96 Å, order 0.97"], "charges_e": ["Zn +0.48"], "dipole_D": 0.13, "symmetry_number": 2}, "Zr(C2H5)2Cl2": {"spin": "singlet", "reacting_bonds": ["Zr–C 2.19 Å, order 0.99"], "charges_e": ["Zr +0.58"], "dipole_D": 3.95, "symmetry_number": 2}, "Zn(C2H5)Cl": {"spin": "singlet", "reacting_bonds": ["Zn–Cl 2.11 Å, order 1.02"], "charges_e": ["Zn +0.50"], "dipole_D": 2.61, "symmetry_number": 1}}, "reaction_enthalpy_at_298_K_kJ_mol": {"ωB97M-V": 32.4, "PW6B95-D3(BJ)": 32.0, "PBE0-D3(BJ)": 33.4, "r²SCAN-D4": 37.1, "CCSD(T)": 35.7, "range": "5.1 kJ/mol, 15% of their mean size", "signs": "agree"}, "of_which_zero_point_kJ_mol": -0.2, "reaction_entropy_at_298_K_J_mol_K": -13.9, "ωB97M-V_reaction_free_energy_at_1_bar_kJ_mol": {"100 °C": 37.2, "200 °C": 38.1, "300 °C": 38.8, "400 °C": 39.5}, "paths": [{"whole_spin": "singlet", "tries": 304, "path": "The lowest found, which DFT didn't confirm whole, so it has no rate. A lower one may exist.", "stages": [{"no_saddle_in_DFT": "The potential has one between the reactants' complex and the products' complex. DFT converged one from it, but its descents didn't reach those minima.", "electronic_energy_of_the_potentials_saddle_over_the_free_reactants_kJ_mol": {"ωB97M-V": -22.9, "PW6B95-D3(BJ)": -28.8, "PBE0-D3(BJ)": -20.2, "r²SCAN-D4": -17.5, "range": "11.3 kJ/mol, 51% of their mean size", "signs": "agree"}}], "lowest_complexes_found": [{"what": "an intermediate with both the old and the new bonds, off the path that was found", "enthalpy_over_the_free_reactants_at_298_K_kJ_mol": {"ωB97M-V": -47.2, "PW6B95-D3(BJ)": -52.3, "PBE0-D3(BJ)": -46.3, "r²SCAN-D4": -42.2, "range": "10.1 kJ/mol, 21% of their mean size", "signs": "agree"}, "entropy_at_298_K_J_mol_K": -210.5, "parting": ["Zr–Cl 2.54 Å, order 0.70", "Zn–C 2.29 Å, order 0.37"], "forming": ["Zr–C 2.29 Å, order 0.66", "Zn–Cl 2.42 Å, order 0.42"], "other_bonds_between_the_two": ["Zr–C 2.58 Å, order 0.26", "Zr–H 2.15 Å, order 0.16", "Cl–Zn 2.47 Å, order 0.38"], "charge_on_the_first_reactants_atoms_e": -0.18}]}], "run_times": ["search over shapes, conformers and spins, with the learned potential OrbMol-v2, 4 runs (9 to 17 atoms): 19 to 65 s each on 4 vCPUs (AMD EPYC, Intel Xeon).", "ωB97X-D3(BJ) relaxations and vibrations, and single points in four functionals, in PySCF, 3 runs (11 to 17 atoms): 303 to 799 s each on 8 vCPUs (AMD EPYC).", "ωB97X-D3(BJ) relaxations and vibrations, and single points in four functionals, in PySCF (9 atoms): 205 s on 4 vCPUs (AMD EPYC).", "search for a reaction's path, with the learned potential OrbMol-v2, 2 runs (26 atoms): 2,239 to 2,320 s each on 16 vCPUs (AMD EPYC).", "ωB97X-D3(BJ) saddle search and vibrations, and single points in four functionals, in PySCF (26 atoms): 12,672 s on 16 vCPUs (AMD EPYC).", "ωB97X-D3(BJ) relaxation of a complex, its vibrations, and single points in four functionals, in PySCF, 2 runs (26 atoms): 3,343 to 4,271 s each on 16 vCPUs (AMD EPYC).", "CCSD(T) in a triple-zeta basis, and MP2 in that and a quadruple-zeta one, in PySCF, 2 runs (11 to 15 atoms): 1,506 to 1,568 s each on 16 vCPUs (AMD EPYC, Intel Xeon).", "CCSD(T) in a triple-zeta basis, and MP2 in that and a quadruple-zeta one, in PySCF (17 atoms): 2,789 s on 32 vCPUs (Intel Xeon).", "CCSD(T) in a triple-zeta basis, and MP2 in that and a quadruple-zeta one, in PySCF (9 atoms): 350 s on 8 vCPUs (AMD EPYC)."]}